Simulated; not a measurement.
{"title": "Ordered monolayers of R–SO₃H (R = octyl) on bare monoclinic ZrO₂(001)", "method": "Plane-wave PAW DFT in VASP 6.6.1, at 0 K with no vibrations. rev-vdW-DF2 relaxed the structures, and r²SCAN+rVV10, optB88-vdW and BEEF-vdW are single points on those. The three vdW-DFs use VASP's recommended PAW datasets at 500 eV, and r²SCAN+rVV10 harder ones at 600 eV. The single points have real-space projectors, a dipole correction and on a metal a finer mesh of k-points than the relaxations. Smearing is Gaussian, of 0.15 eV on a metal and otherwise 0.03, and energies are extrapolated to none. At each density, rigid molecules with extended chains were packed from random starts, the learned potential PET-MAD-S with D3 relaxed and varied the best of those, and DFT relaxed the lowest few. The free molecule is the lowest of up to four conformers, with its chain extended. A second search on the potential began from the lowest arrangements of the heads and their protons that it had found with ethyl tails.", "known_errors": "This kind of calculation missed our marks against measured monolayers, each of which was compared at its measured density, or else at the one with the lowest energy per molecule. For 33 layers the change of work function was off by 0.5 to 0.6 eV (69 to 87%, by the functional), mostly too negative, which is about as poor as guessing one value. Only 8 of those were measured from a clean face, and there rev-vdW-DF2 was off by 0.4 eV (56%). The tilts of 22 were off by 23° (109%), mostly too large. The thicknesses of 13 were off by 18%, and the densities of 18 by 19%, both mostly too small. The energies are unchecked. A second, harder search of 55 random layers found a packing over 0.1 eV lower for 3 of them, by up to 0.3 eV (16%). It moved their changes of work function, which depend strongly on the packing, by about 0.14 eV (12%) on average, and by up to 1.6 eV. Finer k-points moved 16 layers' energies by at most 0.02 eV (0.3% on average). The layer is a perfect crystal with at most three molecules in its cell, on a flat face. So small a cell can space the heads unevenly, which overstates a layer's crowding. A real layer has disordered chains, domains and pinholes, and may rebuild the face, as thiolates do on Cu, Ag and Au by binding adatoms. The search started from the stated form of the head, with acidic protons free to move, so another form may be lower. No barrier to forming the layer, or to its falling apart, was calculated. The energies leave out the entropy that a gas loses on binding, and any solvent, so they don't by themselves say which density forms. ", "face": {"name": "bare monoclinic ZrO₂(001)", "made": "The slab was cut from the bulk crystal, with 4 trilayers, of which the lowest is held. Its back is bare and relaxed. It keeps the lattice constants of r²SCAN+rVV10, and was relaxed again in each layer's own cell.", "reference": "In some cells the clean face takes another form, which in rev-vdW-DF2 lowers its energy by 0.14 eV per nm², and changes its work function by +0.34 eV. The energies and changes of work function all count from that form, whose gain per area and vacuum level are from runs in one such cell."}, "molecule": {"formula": "C₈H₁₈O₃S", "smiles": "OS(=O)(=O)CCCCCCCC", "R": "octyl"}, "equation": "R–SO₃H → RSO₃* + H*", "notation": "* marks what is on the face, and a negative energy is downhill from the clean face and the gas. The H* is on one of the face's anions. A tilt is from the face's normal, and the thickness runs from the clean face's highest atom to each molecule's highest, both other than H, and is averaged over the cell's molecules. The change of work function is that of the vacuum level over the face, against that under the slab. It leaves out band bending.", "layers": [{"molecules_per_nm²": 3.73, "area_per_molecule_Å²": 26.8, "molecules_in_the_cell": 1, "k_points": "3×3", "energy_of_the_equation_per_molecule_eV": {"rev-vdW-DF2": -3.27, "r²SCAN+rVV10": -3.55, "optB88-vdW": -3.73, "BEEF-vdW": -2.58}, "energy_per_area_in_rev-vdW-DF2_eV_per_nm²": -12.2, "change_of_work_function_eV": {"rev-vdW-DF2": -1.31, "r²SCAN+rVV10": -1.33, "optB88-vdW": -1.32, "BEEF-vdW": -1.24}, "tilt_of_each_tail_degrees": [48], "thickness_Å": 8.8, "gauche_bonds_within_the_cell's_tails": 0, "each_molecule's_bonds_to_the_face_Å": ["O–Zr 2.34, O–Zr 2.36, O–Zr 2.47"], "packings_relaxed_with_the_potential": 240, "DFT's_other_packings_above_it_eV_per_molecule": [0.01, 0.12]}, {"molecules_per_nm²": 2.48, "area_per_molecule_Å²": 40.2, "molecules_in_the_cell": 2, "k_points": "2×3", "energy_of_the_equation_per_molecule_eV": {"rev-vdW-DF2": -3.28, "r²SCAN+rVV10": -3.58, "optB88-vdW": -3.7, "BEEF-vdW": -2.77}, "energy_per_area_in_rev-vdW-DF2_eV_per_nm²": -8.2, "change_of_work_function_eV": {"rev-vdW-DF2": -1.39, "r²SCAN+rVV10": -1.38, "optB88-vdW": -1.39, "BEEF-vdW": -1.32}, "tilt_of_each_tail_degrees": [57, 69], "thickness_Å": 6.8, "gauche_bonds_within_the_cell's_tails": 0, "each_molecule's_bonds_to_the_face_Å": ["O–Zr 2.17, O–Zr 2.33", "O–Zr 2.14, O–Zr 2.29"], "packings_relaxed_with_the_potential": 444, "DFT's_other_packings_above_it_eV_per_molecule": [0.04, 0.18], "notes_on_the_results": {"doubts": ["One of the face's O has moved by 2.2 Å under the layer, and the values include that change of the face."]}}], "between_the_densities": {"molecules_per_nm²_with_the_lowest_energy_per_molecule": {"rev-vdW-DF2": 2.48, "r²SCAN+rVV10": 2.48, "optB88-vdW": 3.73, "BEEF-vdW": 2.48}, "one_density_is_within_0.05_eV_of_the_lowest_in_every_method": true, "energy_of_each_added_molecule_eV": {"from 2.48 to 3.73 per nm²": {"rev-vdW-DF2": -3.2, "r²SCAN+rVV10": -3.5, "optB88-vdW": -3.8, "BEEF-vdW": -2.2}}, "note": "An added molecule's energy is a small difference between two layers, which magnifies their errors several times."}, "structure_of_one_layer": {"molecules_per_nm²": 3.73, "cell_Å": [[5.128, 0.0, 0.0], [0.0, 5.232, 0.0], [0.0, 0.0, 42.0]], "atoms_Å": ["O 4.07 3.73 1.00 held", "O 1.31 1.07 1.24 held", "Zr 2.83 5.00 1.90 held", "Zr 0.12 2.43 2.08 held", "O 1.55 3.73 2.69 held", "O 3.70 1.30 2.99 held", "O 3.97 3.99 3.60", "O 0.92 1.59 4.00", "Zr 2.51 2.83 4.51", "Zr 4.82 0.21 4.84", "O 1.26 4.20 5.34", "O 3.25 1.31 5.77", "O 3.65 3.88 6.22", "O 0.48 0.98 6.72", "Zr 2.12 5.00 7.18", "Zr 4.38 2.38 7.51", "O 0.90 3.57 7.99", "O 2.83 1.32 8.43", "O 3.25 3.98 8.90", "O 0.05 1.59 9.40", "Zr 1.69 2.77 9.84", "Zr 4.06 0.14 10.23", "O 0.56 4.24 10.65", "O 2.23 0.97 10.95", "O -1.98 3.48 11.53", "S -1.28 2.70 12.66", "O -0.43 3.56 13.44", "O -0.57 1.52 12.09", "C -2.62 2.13 13.69", "C -2.17 1.18 14.79", "C -3.41 0.53 15.42", "C -3.10 -0.45 16.54", "C -4.36 -1.14 17.07", "C -4.11 -2.12 18.21", "C -5.39 -2.79 18.71", "C -5.15 -3.77 19.86", "H -3.09 3.05 14.07", "H -3.34 1.65 13.01", "H -1.58 1.71 15.55", "H -1.52 0.39 14.36", "H -3.99 0.02 14.63", "H -4.08 1.33 15.81", "H -2.58 0.07 17.38", "H -2.38 -1.21 16.18", "H -4.85 -1.67 16.23", "H -5.08 -0.37 17.40", "H -3.39 -2.90 17.89", "H -3.62 -1.59 19.05", "H -6.11 -2.01 19.03", "H -5.87 -3.32 17.87", "H -6.09 -4.26 20.18", "H -4.45 -4.56 19.56", "H -4.72 -3.25 20.73", "H 1.54 0.23 10.98"]}, "run_times": ["rev-vdW-DF2 relaxation of a molecule in VASP, with the learned potential PET-MAD-S choosing the steps, 2 runs (30 atoms): 287 to 395 s each on 32 vCPUs (AMD EPYC).", "single points of a molecule in VASP, in rev-vdW-DF2, optB88-vdW, BEEF-vdW (30 atoms): 355 s on 32 vCPUs (AMD EPYC).", "single points of a molecule in VASP, in r²SCAN+rVV10 (30 atoms): 346 s on 32 vCPUs (AMD EPYC).", "search over packings with the learned potential PET-MAD-S and D3, 6 runs (36 to 54 atoms): 143 to 443 s each on 16 vCPUs (AMD EPYC, Intel Xeon).", "rev-vdW-DF2 relaxation in VASP, with the learned potential PET-MAD-S choosing the steps, 8 runs (54 to 132 atoms): 310 to 3,172 s each on 32 vCPUs (AMD EPYC).", "rev-vdW-DF2 relaxation in VASP, with the learned potential PET-MAD-S choosing the steps, 2 runs (24 atoms): 339 to 621 s each on 16 vCPUs (AMD EPYC).", "single points in VASP, in rev-vdW-DF2, optB88-vdW, BEEF-vdW, 3 runs (54 to 132 atoms): 246 to 1,126 s each on 32 vCPUs (AMD EPYC, Intel Xeon).", "single points in VASP, in r²SCAN+rVV10, 4 runs (24 to 132 atoms): 274 to 2,796 s each on 32 vCPUs (AMD EPYC).", "single points in VASP, in rev-vdW-DF2, with spin, 2 runs (54 to 132 atoms): 279 to 1,512 s each on 32 vCPUs (AMD EPYC).", "single points in VASP, in rev-vdW-DF2, optB88-vdW, BEEF-vdW (24 atoms): 311 s on 16 vCPUs (AMD EPYC).", "search over packings with the learned potential PET-MAD-S and D3, 6 runs (96 to 132 atoms): 746 to 1,517 s each on 32 vCPUs (AMD EPYC, Intel Xeon)."]}